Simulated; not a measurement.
{"property": "segregation of a dopant, solute or vacancy to a planar fault", "host": "InN", "host_structure": "wurtzite", "fault": "I1 stacking fault on (0 0 0 1)", "guest": "O on a site of N, at a charge of +1", "series": ["Guests on sites of N at the I1 stacking fault on (0 0 0 1) in wurtzite InN"], "definition": "A segregation energy is that of the cell with the guest at a site, less that with it at the reference, 12.5 Å from the fault's middle. A negative one means that the fault binds the guest. The cell has a uniform background of opposite charge, and no free carriers. The record is for this charge alone, which needn't be the stable one. The fault is polar: in r²SCAN an electron's potential energy steps by −0.099 eV across it, as the height rises towards the cation face. So a positive guest lies 0.099 eV higher anywhere above the fault, until free carriers screen the step. Its energies are shifted to count from the crystal on the other side, with the repeated cell's own field taken out. Every method takes r²SCAN's step, so they agree more than they otherwise would.", "method": "r²SCAN, with plane waves and PAW, in a fixed periodic cell of 216 sites, in which the faults lie 26 Å apart and the guest 12.3 Å from its images. The learned potential PET-MAD, which knows no charge, relaxed 24 starts, with the guest or its neighbours pushed off each site. r²SCAN relaxed every atom, from each ideal site, shaken and without symmetry. The plane waves faded out smoothly about a cutoff of 540 eV, with Gaussian smearing of 0.01 eV, and energies are taken to zero width. The k-mesh was 2×2×1, shifted off Γ. The DFT code's search for lower electronic states ran on each final structure, and included magnetic ones. HSE06 and PBEsol repeated the main sites as single points on r²SCAN's structures, at 510 and 510 eV. The structures were scaled by 0.998 for PBEsol, which brings the pure host to that functional's own volume. There is no spin–orbit coupling, and no vibration or temperature. Neighbours are listed out to 2.64 Å, or to 1.22 times the nearest one's distance if that is more.", "known_errors": "No segregation energy has been checked against a measurement. Wider or longer cells moved ten guests' energies by 0.003 eV (3%) on average, and at most by 0.019. A search with about three times the starts, and harder shakes, changed one of 32 cases drawn at random by over 0.01 eV: an interstitial H, by 0.08. None of those guests had a lone pair.", "segregation_energy_on_the_site_nearest_the_fault's_middle_eV": {"r2SCAN": 0.086, "HSE06": 0.085, "PBEsol": 0.085}, "agreement": "The methods agree on the sign. They span 0.001, or 1% of their mean size.", "lowest_site_near_the_fault": {"height_ang": -4.65, "segregation_energy_eV": {"r2SCAN": 0.0, "HSE06": -0.004, "PBEsol": 0.004}}, "sites": [{"height_ang": 1.09, "segregation_energy_eV": {"r2SCAN": 0.086, "HSE06": 0.085, "PBEsol": 0.085}, "r2SCAN": {"without_the_guest": {"stacking": "cubic", "neighbours_ang": "3 In at 2.164, 1 In at 2.176", "bader_charge_e": -1.54}, "neighbours_ang": "3 In at 2.233, 1 In at 2.258", "move_off_the_site_ang": 0.0, "bader_charge_e": -1.3, "gap_on_a_mesh_that_misses_the_band_edges_eV": 0.97}}, {"height_ang": -1.78, "segregation_energy_eV": {"r2SCAN": 0.003, "HSE06": -0.001, "PBEsol": 0.005}, "r2SCAN": {"without_the_guest": {"stacking": "hexagonal", "neighbours_ang": "3 In at 2.163, 1 In at 2.169", "bader_charge_e": -1.54}, "neighbours_ang": "3 In at 2.233, 1 In at 2.244", "move_off_the_site_ang": 0.01, "bader_charge_e": -1.3, "gap_on_a_mesh_that_misses_the_band_edges_eV": 1.0}}, {"height_ang": 3.95, "segregation_energy_eV": {"r2SCAN": 0.101}, "r2SCAN": {"without_the_guest": {"stacking": "hexagonal", "neighbours_ang": "3 In at 2.162, 1 In at 2.170", "bader_charge_e": -1.55}, "neighbours_ang": "3 In at 2.232, 1 In at 2.243", "move_off_the_site_ang": 0.01, "bader_charge_e": -1.31, "gap_on_a_mesh_that_misses_the_band_edges_eV": 0.97}}, {"height_ang": -4.65, "segregation_energy_eV": {"r2SCAN": 0.0, "HSE06": -0.004, "PBEsol": 0.004}, "r2SCAN": {"without_the_guest": {"stacking": "hexagonal", "neighbours_ang": "3 In at 2.162, 1 In at 2.170", "bader_charge_e": -1.55}, "neighbours_ang": "3 In at 2.232, 1 In at 2.246", "move_off_the_site_ang": 0.01, "bader_charge_e": -1.31, "gap_on_a_mesh_that_misses_the_band_edges_eV": 1.02}}, {"height_ang": -10.37, "segregation_energy_eV": {"r2SCAN": 0.0}, "r2SCAN": {"without_the_guest": {"stacking": "hexagonal", "neighbours_ang": "3 In at 2.162, 1 In at 2.170", "bader_charge_e": -1.55}, "neighbours_ang": "3 In at 2.232, 1 In at 2.246", "move_off_the_site_ang": 0.01, "bader_charge_e": -1.31, "gap_on_a_mesh_that_misses_the_band_edges_eV": 1.03}}, {"height_ang": 12.54, "role": "the reference", "stands_at_eV": 0.099, "r2SCAN": {"without_the_guest": {"stacking": "hexagonal", "neighbours_ang": "3 In at 2.162, 1 In at 2.170", "bader_charge_e": -1.55}, "neighbours_ang": "3 In at 2.232, 1 In at 2.245", "move_off_the_site_ang": 0.01, "bader_charge_e": -1.31, "gap_on_a_mesh_that_misses_the_band_edges_eV": 1.01}}], "clean_fault_r2SCAN": {"energy_mJ_per_m2": 40.8, "expansion_along_the_normal_ang": 0.02, "volume_for_each_site_ang3": 15.6}, "perfect_crystal_r2SCAN": {"space_group": "P6_3mc (186)", "unstrained_cell_to_which_the_indices_refer": {"a_ang": 3.548, "b_ang": 3.548, "c_ang": 5.722, "alpha": 90.0, "beta": 90.0, "gamma": 120.0}, "bulk_modulus_at_fixed_shape_and_sites_GPa": 140, "unstrained_gap_eV": 0.08}, "structures_r2SCAN": {"about": "The atoms are those nearest the guest, in Å from it, with z along the fault's normal.", "cell_ang": [[10.643, -6.145, 0.0], [0.0, 12.289, 0.0], [-1.774, 1.024, 25.769]], "at_a_height_of_1.09_ang": ["O 0.000 0.000 0.000", "In 0.000 -2.114 0.720", "In 1.831 1.057 0.720", "In -1.831 1.057 0.720", "In 0.000 0.000 -2.258", "N 0.000 -2.037 2.858", "N 1.764 1.019 2.858", "N -1.765 1.019 2.858", "N -1.773 -1.024 -2.856", "N 0.000 2.048 -2.856", "N 1.774 -1.024 -2.856", "N 1.762 3.066 -0.008", "N 3.536 -0.007 -0.008", "N -1.774 -3.059 -0.008", "N 1.774 -3.059 -0.008", "N -3.536 -0.007 -0.008", "N -1.762 3.066 -0.008", "In 0.000 0.000 3.582"], "at_the_reference": ["O 0.000 0.000 0.000", "In -1.831 1.058 0.714", "In 0.000 -2.115 0.714", "In 1.831 1.057 0.714", "In 0.001 0.000 -2.245", "N -1.773 1.024 -2.836", "N 0.001 -2.049 -2.836", "N 1.775 1.024 -2.836", "N -1.765 1.019 2.853", "N 1.764 1.019 2.853", "N 0.000 -2.037 2.853", "N -1.776 -3.058 -0.003", "N 1.760 3.068 -0.003", "N 3.537 -0.009 -0.003", "N 1.777 -3.058 -0.003", "N -3.537 -0.009 -0.003", "N -1.760 3.068 -0.003", "In 0.000 0.001 3.578"]}, "run_times": ["r²SCAN relaxation of the perfect crystal, in the DFT code (4 atoms): 14 s on 8 vCPUs (AMD EPYC).", "r²SCAN relaxation of a fault, with single points of it and of the perfect crystal, in the DFT code, 2 runs (18 to 34 atoms): 140 to 239 s each on 16 vCPUs (AMD EPYC, Intel Xeon).", "a search of a guest's sites and forms on the learned potential PET-MAD (216 atoms): 81 s on 16 vCPUs (Intel Xeon).", "r²SCAN runs of the wide cell without a guest, in the DFT code, 2 runs (216 atoms): 70 to 761 s each on 16 vCPUs (Intel Xeon).", "r²SCAN relaxation and single point of a guest at one site, in the DFT code, 6 runs (216 atoms): 497 to 1,168 s each on 16 vCPUs (AMD EPYC, Intel Xeon).", "HSE06 single points on r²SCAN's structures, in the DFT code (216 atoms): 125 s on one H100.", "PBEsol search for the perfect crystal's volume, in the DFT code (4 atoms): 5 s on 8 vCPUs (AMD EPYC).", "PBEsol single points on r²SCAN's structures, in the DFT code, 4 runs (216 atoms): 346 to 495 s each on 16 vCPUs (AMD EPYC, AMD EPYC 9755, Intel Xeon 6975P-C)."]}